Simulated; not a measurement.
{"formula": "Gd3ScO6", "space_group": "R-3", "property": "Bader charges", "method": {"name": "r²SCAN, with Bader's analysis of the density", "program": "our DFT code", "known_error": "In our tests on over 100 crystals, our DFT code's and VASP's mean charges of an element differed by 0.01 e in the median, and by about 0.3 e at most, in perchlorates, where our DFT code's match a calculation with all the electrons."}, "notes": ["A Bader charge is not an oxidation state: in a salt it's usually smaller, and in an alloy it also counts how the atoms share the space.", "Our own script averages the atoms' charges, and gives any maximum of the density on a bond between two like atoms of a non-metal or metalloid to those atoms.", "The remaining notes are on the crystal's structure and ground state.", "The gap in r²SCAN is typically 20 to 30% too narrow, by our tests.", "r²SCAN can choose the wrong magnetic order, or give one to a crystal that really has none."], "values": {"mean_charges_e": {"Gd": 2.12, "Sc": 2.09, "O": -1.41}, "mean_basin_volumes_Å3": {"Gd": 15.2, "Sc": 8.5, "O": 15.4}}, "structure": {"cell": {"a": 9.583, "c": 11.068}, "sites": [["Gd", "18f", 0.0409, 0.267, 0.2056], ["Sc", "3a", 0, 0, 0], ["Sc", "3b", 0, 0, 0.5], ["O", "18f", 0.0276, 0.1845, 0.8814], ["O", "18f", 0.0281, 0.2074, 0.404]], "relaxed_in": "r²SCAN", "starting_structure": "a guess, made by putting other elements into another crystal's structure, and relaxing or resizing it with learned potentials"}, "ground_state": {"method": "r²SCAN", "program": "our DFT code", "energy_above_hull_meV_per_atom": 0, "magnetic_order": "antiferromagnetic"}, "run_times": {"this_property": ["Our DFT code, r²SCAN single point with Bader charges (20 atoms, 128 k-points, spin-polarised): 73 s on 16 vCPUs (AMD EPYC)."]}}